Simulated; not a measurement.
{"formula": "LaNi4Pd", "space_group": "Cmmm", "property": "magnetocrystalline anisotropy and orbital moments", "method": {"name": "r²SCAN with spin–orbit coupling, in the projected form, by second variation, summed by tetrahedra, without the spins' canting", "program": "dft", "known_error": "On 20 ferromagnetic metals in our tests, given their measured structures and orders, it had the measured easy direction for 16 and the anisotropy constant within a factor of two for 10, but another order can reverse its sign. r²SCAN has no unique form for spins that can tilt. On 60 random magnets with small cells, in the DFT code but with smearing, older PAW data and coarser k-meshes, the spin–orbit part in its multicollinear form, which we trust less, differed from the projected form's by a median of 21%, and had the other sign for 6."}, "notes": ["The anisotropy is for 0 K, and includes the dipolar energy. We haven't tested the orbital moments against measurements.", "An element's sites are numbered as they come in the structure.", "The remaining notes are on the crystal's structure and ground state.", "r²SCAN can give a metal moments that are too large, or that the real one lacks, and can choose the wrong order."], "caution": "Some of these results are doubtful; see the notes after them.", "values": {"anisotropy_constant_MJ_per_m3": 0.026, "anisotropy_energy_meV_per_magnetic_atom": 0.0037, "easy_axis": "a", "hard_axis": "b", "direction_is_clear_of_the_k_point_error": false, "spin_magnetisation_T": 0.23, "orbital_moments_μB": {"spins along a": {"La": -0.008, "Ni1": 0.04, "Ni2": 0.039, "Pd": 0.01}, "spins along c": {"La": -0.009, "Ni1": 0.048, "Ni2": 0.031, "Pd": 0.009}}}, "structure": {"cell": {"a": 4.872, "b": 9.166, "c": 4.001}, "sites": [["La", "2a", 0, 0, 0], ["Ni", "4f", 0.25, 0.25, 0.5], ["Ni", "4i", 0, 0.3116, 0], ["Pd", "2c", 0.5, 0, 0.5]], "relaxed_in": "r²SCAN", "starting_structure": "a guess, made by putting other elements into another crystal's structure, and relaxing or resizing it with learned potentials"}, "ground_state": {"method": "r²SCAN", "program": "dft", "energy_above_hull_meV_per_atom": 14, "magnetic_order": "ferromagnetic"}, "notes_on_the_results": {"notes": ["Spin–orbit coupling is added to the collinear state by second variation. In r²SCAN the spin moments within atomic spheres are La −0.08, Ni1 0.57, Ni2 0.47, Pd 0.11 μB.", "The easiest direction comes out as a. Spins along c cost 0.0037 meV per magnetic atom more, and along b, the hardest, 0.0318. The barrier between the first two is K = 0.026 MJ/m³, to within about 0.048 from the k-points and how they are summed. K is too near its error, so which direction is easier isn't settled.", "In meV per magnetic atom, the energy along c less that along a is made of −0.0092 from spin–orbit coupling in second variation with smearing, +0.0133 from removing the smearing and −0.0005 from the dipolar fields between the atoms (without a sample's shape). Half the change in each element's spin–orbit energy is La +0.0067, Ni −0.0173, Pd +0.0010. That splits what two elements cause together equally between them, and would add up to the first part if second order were exact. The shares leave out what removing the smearing adds, so they are at best a rough guide to which element causes the anisotropy.", "Orbital moments are means over a site's atoms, projected on orthogonalised (Löwdin) atomic orbitals, in second variation, and positive where parallel to the atom's spin.", "The anisotropy field 2|K|/M would be 0.289 T and the hardness 0.79, but no field, magnetic hardness or energy product is given as a value, since K's sign isn't settled.", "The dipolar part is summed over the spin density of the run without spin–orbit coupling. It leaves out each atom's field on itself, taking an atom to be all the points that lie nearest to it.", "In its projected form, r²SCAN sees the spin density only along the direction that is being tested, so a tilt of the spins away from that direction has no exchange field. Symmetry lets the spins cant when they lie along some of these directions. The projected form leaves out the energy of that canting, which can exceed the whole anisotropy, and reverse its sign.", "The finest k-mesh has 4,096 points. The directions' energies are summed on it by tetrahedra, which have no smearing but converge more slowly with the k-mesh. The density, the spin and orbital moments and the elements' shares have a Gaussian smearing of 0.1 eV. The PAW data and the cutoff, of 528 eV, are the defaults of the DFT code."]}, "run_times": {"this_property": ["r²SCAN single point (6 atoms, 512 k-points, spin-polarised): 28 s on 4 vCPUs (Intel Xeon).", "NumPy and SciPy, dipolar sum over the spin density: 3 s on 4 vCPUs (Intel Xeon).", "r²SCAN single point with force-theorem magnetic anisotropy, continued from the converged state (6 atoms, 512 k-points, 4,096-point k-mesh for the non-self-consistent bands, spin-polarised): 4.3 min on 4 vCPUs (Intel Xeon).", "Together these used 19 vCPU-minutes."]}}